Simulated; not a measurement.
{"title": "Ordered monolayers of R–C≡CH (R = dodecyl) on bare Cu(100)", "method": "Plane-wave PAW DFT in VASP 6.6.1, at 0 K with no vibrations. rev-vdW-DF2 relaxed the structures, and r²SCAN+rVV10, optB88-vdW and BEEF-vdW are single points on those. The three vdW-DFs use VASP's recommended PAW datasets at 500 eV, and r²SCAN+rVV10 harder ones at 600 eV. The single points have real-space projectors, a dipole correction and on a metal a finer mesh of k-points than the relaxations. Smearing is Gaussian, of 0.15 eV on a metal and otherwise 0.03, and energies are extrapolated to none. At each density, rigid molecules with extended chains were packed from random starts, the learned potential PET-MAD-S with D3 relaxed and varied the best of those, and DFT relaxed the lowest few. The free molecule is the lowest of up to four conformers, with its chain extended.", "known_errors": "This kind of calculation missed our marks against measured monolayers, each of which was compared at its measured density, or else at the one with the lowest energy per molecule. For 33 layers the change of work function was off by 0.5 to 0.6 eV (69 to 87%, by the functional), mostly too negative, which is about as poor as guessing one value. Only 8 of those were measured from a clean face, and there rev-vdW-DF2 was off by 0.4 eV (56%). The tilts of 22 were off by 23° (109%), mostly too large. The thicknesses of 13 were off by 18%, and the densities of 18 by 19%, both mostly too small. The energies are unchecked. A second, harder search of 55 random layers found a packing over 0.1 eV lower for 3 of them, by up to 0.3 eV (16%). It moved their changes of work function, which depend strongly on the packing, by about 0.14 eV (12%) on average, and by up to 1.6 eV. Finer k-points moved 16 layers' energies by at most 0.02 eV (0.3% on average). The layer is a perfect crystal with at most three molecules in its cell, on a flat face. So small a cell can space the heads unevenly, which overstates a layer's crowding. A real layer has disordered chains, domains and pinholes, and may rebuild the face, as thiolates do on Cu, Ag and Au by binding adatoms. The search started from the stated form of the head, with acidic protons free to move, so another form may be lower. No barrier to forming the layer, or to its falling apart, was calculated. The energies leave out the entropy that a gas loses on binding, and any solvent, so they don't by themselves say which density forms. ", "face": {"name": "bare Cu(100)", "made": "The slab was cut from the bulk crystal, with 4 atomic layers. The lowest 2 are held at the bulk's places. It keeps the lattice constants of r²SCAN+rVV10, and was relaxed again in each layer's own cell."}, "molecule": {"formula": "C₁₄H₂₆", "smiles": "C#CCCCCCCCCCCCC", "R": "dodecyl"}, "equation": "R–C≡CH → RCC* + ½ H₂", "notation": "* marks what is on the face, and a negative energy is downhill from the clean face and the gas. A tilt is from the face's normal, and the thickness runs from the clean face's highest atom to each molecule's highest, both other than H, and is averaged over the cell's molecules. The change of work function is that of the vacuum level over the face, against that under the slab.", "layers": [{"molecules_per_nm²": 5.26, "area_per_molecule_Å²": 19.0, "molecules_in_the_cell": 2, "k_points": "8×6", "energy_of_the_equation_per_molecule_eV": {"rev-vdW-DF2": -1.97, "r²SCAN+rVV10": -2.28, "optB88-vdW": -2.29, "BEEF-vdW": -1.34}, "energy_per_area_in_rev-vdW-DF2_eV_per_nm²": -10.3, "change_of_work_function_eV": {"rev-vdW-DF2": -1.98, "r²SCAN+rVV10": -2.03, "optB88-vdW": -1.93, "BEEF-vdW": -1.86}, "work_function_of_the_clean_slab_eV": {"rev-vdW-DF2": 4.81, "r²SCAN+rVV10": 4.66, "optB88-vdW": 4.83, "BEEF-vdW": 4.73}, "tilt_of_each_tail_degrees": [21, 21], "thickness_Å": 16.2, "gauche_bonds_within_the_cell's_tails": 0, "each_molecule's_bonds_to_the_face_Å": ["C–Cu 1.97, C–Cu 2.01, C–Cu 2.15, C–Cu 2.16, C–Cu 2.17, C–Cu 2.23", "C–Cu 1.97, C–Cu 2.14, C–Cu 2.14, C–Cu 2.19, C–Cu 2.25"], "packings_relaxed_with_the_potential": 78, "DFT's_other_packings_above_it_eV_per_molecule": [0.02, 0.06]}, {"molecules_per_nm²": 4.51, "area_per_molecule_Å²": 22.2, "molecules_in_the_cell": 2, "k_points": "5×7", "energy_of_the_equation_per_molecule_eV": {"rev-vdW-DF2": -1.96, "r²SCAN+rVV10": -2.3, "optB88-vdW": -2.27, "BEEF-vdW": -1.25}, "energy_per_area_in_rev-vdW-DF2_eV_per_nm²": -8.8, "change_of_work_function_eV": {"rev-vdW-DF2": -1.74, "r²SCAN+rVV10": -1.79, "optB88-vdW": -1.71, "BEEF-vdW": -1.62}, "work_function_of_the_clean_slab_eV": {"rev-vdW-DF2": 4.81, "r²SCAN+rVV10": 4.65, "optB88-vdW": 4.85, "BEEF-vdW": 4.73}, "tilt_of_each_tail_degrees": [39, 38], "thickness_Å": 13.9, "gauche_bonds_within_the_cell's_tails": 0, "each_molecule's_bonds_to_the_face_Å": ["C–Cu 1.99, C–Cu 2.05, C–Cu 2.12, C–Cu 2.22, C–Cu 2.24, C–Cu 2.25", "C–Cu 1.97, C–Cu 2.08, C–Cu 2.12, C–Cu 2.17, C–Cu 2.23, C–Cu 2.44"], "packings_relaxed_with_the_potential": 80, "DFT's_other_packings_above_it_eV_per_molecule": [0.03, 0.03]}, {"molecules_per_nm²": 3.94, "area_per_molecule_Å²": 25.4, "molecules_in_the_cell": 1, "k_points": "8×8", "energy_of_the_equation_per_molecule_eV": {"rev-vdW-DF2": -2.03, "r²SCAN+rVV10": -2.4, "optB88-vdW": -2.34, "BEEF-vdW": -1.26}, "energy_per_area_in_rev-vdW-DF2_eV_per_nm²": -8.0, "change_of_work_function_eV": {"rev-vdW-DF2": -1.55, "r²SCAN+rVV10": -1.59, "optB88-vdW": -1.51, "BEEF-vdW": -1.44}, "work_function_of_the_clean_slab_eV": {"rev-vdW-DF2": 4.84, "r²SCAN+rVV10": 4.69, "optB88-vdW": 4.87, "BEEF-vdW": 4.77}, "tilt_of_each_tail_degrees": [48], "thickness_Å": 12.1, "gauche_bonds_within_the_cell's_tails": 0, "each_molecule's_bonds_to_the_face_Å": ["C–Cu 2.00, C–Cu 2.01, C–Cu 2.16, C–Cu 2.18, C–Cu 2.21, C–Cu 2.22"], "packings_relaxed_with_the_potential": 63, "DFT's_other_packings_above_it_eV_per_molecule": [0.0, 0.0]}], "between_the_densities": {"molecules_per_nm²_with_the_lowest_energy_per_molecule": {"rev-vdW-DF2": 3.94, "r²SCAN+rVV10": 3.94, "optB88-vdW": 3.94, "BEEF-vdW": 5.26}, "one_density_is_within_0.05_eV_of_the_lowest_in_every_method": false, "energy_of_each_added_molecule_eV": {"from 3.94 to 4.51 per nm²": {"rev-vdW-DF2": -1.5, "r²SCAN+rVV10": -1.6, "optB88-vdW": -1.8, "BEEF-vdW": -1.2}, "from 4.51 to 5.26 per nm²": {"rev-vdW-DF2": -2.0, "r²SCAN+rVV10": -2.1, "optB88-vdW": -2.4, "BEEF-vdW": -1.9}}, "note": "An added molecule's energy is a small difference between two layers, which magnifies their errors several times."}, "structure_of_one_layer": {"molecules_per_nm²": 4.51, "cell_Å": [[-7.552, 2.518, 0.0], [-2.518, -5.035, 0.0], [0.0, 0.0, 42.0]], "atoms_Å": ["Cu -6.29 -1.26 1.00 held", "Cu -5.04 0.00 2.78 held", "Cu -3.79 1.26 4.66", "Cu -5.05 -2.57 6.64", "Cu -6.29 1.26 1.00 held", "Cu -7.55 -2.52 2.78 held", "Cu -6.26 -1.27 4.59", "Cu -5.02 0.08 6.50", "Cu -3.78 -1.26 1.00 held", "Cu -2.52 0.00 2.78 held", "Cu -3.79 -3.76 4.58", "Cu -2.51 -2.52 6.48", "Cu -3.78 1.26 1.00 held", "Cu -5.04 -2.52 2.78 held", "Cu -3.77 -1.25 4.67", "Cu -2.52 -0.01 6.47", "Cu -1.26 -1.26 1.00 held", "Cu 0.00 0.00 2.78 held", "Cu -8.82 -1.26 4.60", "Cu -7.58 0.00 6.47", "Cu -3.78 -3.78 1.00 held", "Cu -2.52 -2.52 2.78 held", "Cu -1.27 -1.29 4.66", "Cu 0.02 -0.06 6.43", "Cu -8.81 -1.26 1.00 held", "Cu -7.55 0.00 2.78 held", "Cu -6.28 1.28 4.66", "Cu -7.54 -2.46 6.49", "C -6.46 -1.15 7.64", "C -5.34 -1.04 8.27", "C -4.40 -1.04 9.40", "C -4.29 0.26 10.21", "C -3.17 0.09 11.25", "C -2.99 1.24 12.25", "C -1.84 0.97 13.22", "C -1.58 2.08 14.23", "C -0.45 1.76 15.21", "C -0.17 2.87 16.22", "C 0.94 2.52 17.21", "C 1.22 3.63 18.23", "C 2.32 3.28 19.23", "C 2.60 4.40 20.24", "H -4.68 -1.88 10.08", "H -3.39 -1.29 9.01", "H -4.06 1.10 9.52", "H -5.25 0.49 10.70", "H -3.35 -0.84 11.82", "H -2.22 -0.06 10.71", "H -2.81 2.19 11.71", "H -3.93 1.39 12.82", "H -2.04 0.02 13.76", "H -0.91 0.78 12.64", "H -1.34 3.02 13.69", "H -2.51 2.29 14.80", "H 0.47 1.53 14.64", "H -0.70 0.82 15.75", "H -1.10 3.11 16.77", "H 0.11 3.80 15.67", "H 1.87 2.28 16.66", "H 0.66 1.59 17.75", "H 1.50 4.56 17.69", "H 0.29 3.87 18.77", "H 3.25 3.03 18.68", "H 2.04 2.36 19.77", "H 2.90 5.33 19.73", "H 1.70 4.63 20.83", "H 3.40 4.12 20.94", "C -3.85 -3.78 7.63", "C -2.81 -4.13 8.29", "C -1.92 -4.44 9.41", "C -1.58 -3.24 10.30", "C -0.54 -3.60 11.35", "C -0.26 -2.46 12.33", "C 0.81 -2.80 13.36", "C 1.09 -1.67 14.35", "C 2.18 -2.01 15.37", "C 2.46 -0.89 16.36", "C 3.56 -1.22 17.36", "C 3.83 -0.11 18.37", "C 4.95 -0.43 19.36", "C 5.20 0.69 20.37", "H -2.40 -5.24 10.02", "H -0.98 -4.88 9.03", "H -1.21 -2.42 9.66", "H -2.50 -2.87 10.79", "H -0.87 -4.49 11.92", "H 0.40 -3.89 10.84", "H 0.06 -1.56 11.77", "H -1.19 -2.18 12.85", "H 0.51 -3.71 13.92", "H 1.75 -3.07 12.84", "H 1.38 -0.76 13.80", "H 0.15 -1.41 14.89", "H 3.11 -2.27 14.83", "H 1.89 -2.93 15.92", "H 1.53 -0.64 16.91", "H 2.73 0.03 15.80", "H 4.50 -1.45 16.81", "H 3.30 -2.15 17.90", "H 4.08 0.83 17.83", "H 2.90 0.11 18.93", "H 5.88 -0.64 18.80", "H 4.70 -1.36 19.90", "H 5.47 1.63 19.86", "H 4.29 0.89 20.97", "H 6.01 0.44 21.07"]}, "run_times": ["rev-vdW-DF2 relaxation of a molecule in VASP, with the learned potential PET-MAD-S choosing the steps (40 atoms): 304 s on 32 vCPUs (Intel Xeon).", "single points of a molecule in VASP, in rev-vdW-DF2, optB88-vdW, BEEF-vdW (40 atoms): 408 s on 32 vCPUs (AMD EPYC).", "single points of a molecule in VASP, in r²SCAN+rVV10 (40 atoms): 608 s on 32 vCPUs (AMD EPYC).", "rev-vdW-DF2 relaxation of a molecule in VASP, with the learned potential PET-MAD-S choosing the steps (2 atoms): 160 s on 8 vCPUs (AMD EPYC).", "single points of a molecule in VASP, in rev-vdW-DF2, optB88-vdW, BEEF-vdW (2 atoms): 206 s on 8 vCPUs (AMD EPYC).", "single points of a molecule in VASP, in r²SCAN+rVV10 (2 atoms): 183 s on 8 vCPUs (AMD EPYC).", "search over packings with the learned potential PET-MAD-S and D3, 2 runs (102 to 106 atoms): 651 to 768 s each on 32 vCPUs (AMD EPYC).", "rev-vdW-DF2 relaxation in VASP, with the learned potential PET-MAD-S choosing the steps, 9 runs (55 to 106 atoms): 1,280 to 4,940 s each on 32 vCPUs (AMD EPYC, Intel Xeon).", "rev-vdW-DF2 relaxation in VASP, with the learned potential PET-MAD-S choosing the steps, 8 runs (16 to 28 atoms): 561 to 1,711 s each on 16 vCPUs (AMD EPYC).", "single points in VASP, in rev-vdW-DF2, optB88-vdW, BEEF-vdW, 5 runs (55 to 106 atoms): 1,331 to 3,167 s each on 32 vCPUs (AMD EPYC, Intel Xeon).", "single points in VASP, in rev-vdW-DF2, optB88-vdW, BEEF-vdW, 5 runs (16 to 28 atoms): 1,413 to 3,176 s each on 16 vCPUs (AMD EPYC, Intel Xeon).", "single points in VASP, in r²SCAN+rVV10, 6 runs (16 to 106 atoms): 675 to 3,540 s each on 32 vCPUs (AMD EPYC, Intel Xeon).", "single points in VASP, in rev-vdW-DF2, with spin, 3 runs (55 to 106 atoms): 620 to 1,231 s each on 32 vCPUs (AMD EPYC, Intel Xeon).", "search over packings with the learned potential PET-MAD-S and D3 (55 atoms): 333 s on 16 vCPUs (AMD EPYC)."]}